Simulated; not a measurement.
{"formula": "BiNbF10", "space_group": "P-1", "property": "orbital make-up of the electronic states", "method": {"name": "r²SCAN+rVV10, with Löwdin's projections of the states", "program": "our DFT code", "known_error": "In our tests on 61 crystals, our DFT code and VASP agreed within 0.05 eV on a centre and 1 point on a share nine times in ten, but another choice of orbitals often changes a share by 10 to 60% of itself, and typically moves a centre by 0.1 eV, or by 0.3 for an early metal's d and 0.7 for a metal's p."}, "notes": ["Our DFT code projects the states on free atoms' orbitals, made orthogonal by Löwdin's method, and our own script averages over energy, so counts and shares are approximate.", "A shell's centre is the mean energy of the middle 80% of its filled states, over all its element's atoms, and its marks are the means around their 10% and 90% points. Its count includes its share of the bonds, so a formally empty shell has one too.", "What a shell has below the lowest energy that is counted, as in the 2s bands of N, O and F, is left out, so its count can be short.", "Energies are from the valence-band top, and states are counted down to −12 eV, or −17 for Bi 6s. A shell may have gaps between its marks, so its centre is a mean and needn't be a level. Weight in a distant band can pull a mark far out, and the centre too.", "The shares of the highest filled and the lowest empty state are means over any states that are degenerate with them. Those within 0.3 eV can differ, since a flatter band nearby can outweigh that state.", "The rest of the states lies in shells that aren't named, such as most elements' outer s, or in no orbital, as between the atoms. Most metals' empty p shells aren't projected on, so their neighbours' counts and shares take in part of that weight.", "These states are calculated without spin–orbit coupling, which would split Bi 6p.", "The remaining notes are on the crystal's structure and ground state.", "The gap of a halide in r²SCAN+rVV10 is typically 25 to 35% too narrow, by our tests."], "caution": "The crystal's structure or ground state is in some doubt; see the notes after the results.", "structure": {"cell": {"a": 5.659, "b": 7.406, "c": 9.037, "alpha": 85.27, "beta": 71.77, "gamma": 79.63}, "sites": [["Bi", "2i", 0.0192, 0.2823, 0.3259], ["Nb", "2i", 0.3309, 0.1264, 0.7839], ["F", "2i", 0.0265, 0.2774, 0.8301], ["F", "2i", 0.0719, 0.8181, 0.4595], ["F", "2i", 0.136, 0.3265, 0.0988], ["F", "2i", 0.1503, 0.9262, 0.7245], ["F", "2i", 0.2998, 0.5485, 0.6529], ["F", "2i", 0.2164, 0.4535, 0.3689], ["F", "2i", 0.3449, 0.0781, 0.2814], ["F", "2i", 0.2742, 0.9777, 0.9635], ["F", "2i", 0.4215, 0.165, 0.5698], ["F", "2i", 0.5242, 0.2721, 0.8283]], "relaxed_in": "r²SCAN+rVV10", "starting_structure": "a guess, made by putting other elements into another crystal's structure, and relaxing or resizing it with learned potentials"}, "values": {"filled_shells": {"Bi 6s": {"electrons_per_atom": 0.9, "centre_eV": -7.76, "lower_mark_eV": -7.8, "upper_mark_eV": -6.9}, "Bi 6p": {"electrons_per_atom": 0.8, "centre_eV": -3.15, "lower_mark_eV": -4.3, "upper_mark_eV": -1.3}, "Nb 4d": {"electrons_per_atom": 2.2, "centre_eV": -3.19, "lower_mark_eV": -4.2, "upper_mark_eV": -2.3}, "F 2p": {"electrons_per_atom": 5.5, "centre_eV": -1.48, "lower_mark_eV": -3.5, "upper_mark_eV": -0.3}}, "shares_within_0.3_eV_of_the_valence_band_top_percent": {"F 2p": 99, "the rest": 1}, "shares_within_0.3_eV_of_the_conduction_band_bottom_percent": {"F 2p": 53, "Bi 6s": 40, "Nb 4d": 2, "the rest": 5}, "shares_of_the_highest_filled_state_percent": {"F 2p": 99, "the rest": 1}, "shares_of_the_lowest_empty_state_percent": {"F 2p": 50, "Bi 6s": 39, "Nb 4d": 1, "the rest": 10}}, "ground_state": {"method": "r²SCAN+rVV10", "program": "our DFT code", "energy_above_hull_meV_per_atom": 10, "magnetic_order": "none"}, "notes_on_the_results": {"notes": ["The remaining notes are on the crystal's structure and ground state.", "The crystal's relaxation moved far from the starting structure."]}, "run_times": {"this_property": ["Our DFT code, r²SCAN+rVV10 single point with density of states (24 atoms, 60 k-points, 616-point k-mesh for the density of states): 83 s on 16 vCPUs (AMD EPYC)."]}}